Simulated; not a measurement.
{"formula": "Na2PH", "space_group": "Cmcm", "property": "orbital make-up of the electronic states", "method": {"name": "r²SCAN, with Löwdin's projections of the states", "program": "our DFT code", "known_error": "In our tests on 61 crystals, our DFT code and VASP agreed within 0.05 eV on a centre and 1 point on a share nine times in ten, but another choice of orbitals often changes a share by 10 to 60% of itself, and typically moves a centre by 0.1 eV, or by 0.3 for an early metal's d and 0.7 for a metal's p."}, "notes": ["Our DFT code projects the states on free atoms' orbitals, made orthogonal by Löwdin's method, and our own script averages over energy, so counts and shares are approximate.", "A shell's centre is the mean energy of the middle 80% of its filled states, over all its element's atoms, and its marks are the means around their 10% and 90% points. Its count includes its share of the bonds, so a formally empty shell has one too.", "Energies are from the valence-band top, and states are counted down to −12 eV, or −17 for P 3p. A shell may have gaps between its marks, so its centre is a mean and needn't be a level. Weight in a distant band can pull a mark far out, and the centre too.", "The shares of the highest filled and the lowest empty state are means over any states that are degenerate with them. Those within 0.3 eV can differ, since a flatter band nearby can outweigh that state.", "The remaining notes are on the crystal's structure and ground state.", "The gap in r²SCAN is typically 20 to 30% too narrow, by our tests."], "caution": "Some of these results are doubtful; see the notes after them.", "structure": {"cell": {"a": 7.079, "b": 6.43, "c": 7.067}, "sites": [["Na", "8e", 0.247, 0, 0], ["P", "4c", 0, 0.2458, 0.25], ["H", "4c", 0, 0.4697, 0.25]], "relaxed_in": "r²SCAN", "starting_structure": "a guess, made by putting other elements into another crystal's structure, and relaxing or resizing it with learned potentials"}, "values": {"filled_shells": {"P 3p": {"electrons_per_atom": 4.5, "centre_eV": -1.42, "lower_mark_eV": -4.1, "upper_mark_eV": -0.3}, "H 1s": {"electrons_per_atom": 1.0, "centre_eV": -7.07, "lower_mark_eV": -10.1, "upper_mark_eV": -3.8}}, "shares_within_0.3_eV_of_the_valence_band_top_percent": {"P 3p": 97, "the rest": 3}, "shares_within_0.3_eV_of_the_conduction_band_bottom_percent": {"P 3p": 21, "H 1s": 13, "the rest": 66}, "shares_of_the_highest_filled_state_percent": {"P 3p": 98, "the rest": 2}, "shares_of_the_lowest_empty_state_percent": {"H 1s": 1, "P 3p": 1, "the rest": 97}}, "ground_state": {"method": "r²SCAN", "program": "our DFT code", "energy_above_hull_meV_per_atom": 0, "magnetic_order": "none"}, "notes_on_the_results": {"notes": ["The rest of the states lies in shells that aren't named, such as most elements' outer s, or in no orbital, as between the atoms. At the conduction-band bottom it is so large that the named shells are a poor description. Most metals' empty p shells aren't projected on, so their neighbours' counts and shares take in part of that weight."]}, "run_times": {"this_property": ["Our DFT code, r²SCAN single point with density of states (8 atoms, 144 k-points, 1,152-point k-mesh for the density of states): 12 s on 16 vCPUs (Intel Xeon)."]}}